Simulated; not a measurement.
{"material": "P6₃/mmc Ti(0001) on I-42m Cu₂HgSiTe₄(001)", "family": "metals on semiconductors and insulators", "design": {"substrate": "Cu2HgSiTe4", "film": "Ti", "fit": 1}, "method": "One abrupt interface between two stoichiometric slabs in vacuum, at 0 K, with the film strained to the substrate. Indices are on the axes of each space group's standard setting. Each crystal was relaxed beforehand in r²SCAN+rVV10 in VASP. The learned potential PET-MAD ranked its faces and endings, and with D3 chose the arrangement, and but for magnetic metals and some other magnets set the film's thinning and inner displacements and each slab's far face, which DFT holds as they are. r²SCAN+rVV10 in our DFT code (PAW, 480 eV, dipole correction) relaxed up to 6 Å on each side of the interface, and the same atoms of each slab alone, for up to three pairs of endings. The values are those of the pair with the highest work of separation less the cost of its two cuts, which is the potential's less what the bare slabs gain in DFT. Band edges are those of the unstrained bulk crystals in HSE06, plus any spin–orbit shift from r²SCAN in VASP, lined up by the atoms' potentials in each slab's middle, and followed to the interface along any field there.", "check_against_measurements": {"summary": "The barriers were compared with published measurements on 249 pairs, whatever face was measured and with a pair's two barriers related by its measured gap, and were 0.45 eV off for electrons and 0.53 for holes (root mean square), with the largest misses on wide gaps. Their differences between two substrates under one metal beat predicting none, though for electrons only narrowly without the gaps of over 5 eV, but those between two metals on one substrate didn't: they were 0.44 eV off against 0.38, though 70% of those measured at 0.2 eV or more had the right sign. The works were compared with those of 62 pairs, mostly from liquid drops on ceramics or glass and then raised by 28% (the median by which the solid metals' calculated surface energies exceed their liquids' measured surface tensions), and were 0.76 J/m² too high on average, most of all on nitrides, SiC and diamond, and their differences were worse than predicting none (1.04 against 0.54 J/m²). The dipole is unchecked. Where two metals' barriers were calculated to differ by 0.65 eV or more, the measured difference was typically a third of that, so a ranking of metals is the calculation's, and may not hold in real contacts. The 25 electron barriers that were calculated at 0.6 eV or less, with 1.5 eV or more for holes, were 0.5 eV too low on average. About a fifth of the library was added after this comparison: most of its magnets, ordered alloys and semimetals, every crystal of over 24 atoms, and those with Pr, Nd or a noble gas. Eleven electron barriers with those metals, seven of them Cr's, were then 0.77 eV off, or 0.43 without Cr on BN, which was 2.2 eV too low. Three more were stopped unfinished.", "properties": {"electron barrier": {"bar": "missed, with an error in a change of substrate of 0.63 eV, against a bar of 0.40 and 1.31 for predicting no change", "least_change_taken_as_resolved": "0.65 eV"}, "hole barrier": {"bar": "missed, with an error in a change of substrate of 0.80 eV, against a bar of 0.40 and 1.71 for predicting no change", "least_change_taken_as_resolved": "0.8 eV"}}, "failed": {"a barrier's change between two metals on one substrate": "an error of 0.44 eV, against a bar of 0.40 and 0.38 for predicting no change", "work of separation": "an error in a change of 1.04 J/m², against a bar of 0.45 and 0.54 for predicting no change"}}, "warnings": ["Spin–orbit coupling may close or invert Cu₂HgSiTe₄'s gap, which these edges don't allow for, so they may be out by a few tenths of an eV.", "Nothing tests how far the two crystals would react in time, or whether this interface could be grown. Other faces, endings or oxygen contents can give very different values."], "caution": "Some of these results are doubtful; see the notes after them.", "substrate": {"formula": "Cu2HgSiTe4", "space_group": "I-42m", "lattice_lengths_A": [6.121, 6.121, 11.793], "face": "(001)", "cells_in_the_ending": 1, "outer_planes_before_relaxing": "Cu, Te₂ at 1.4 Å, HgSi at 2.9 Å (the cut goes through a plane of Cu₂, and leaves it partly filled, with Cu)", "on_the_relaxed_bare_face": "each element's outermost atom lies at a depth of 0.0 Å for Cu, 0.0 Å for Te, 1.6 Å for Hg and 1.7 Å for Si", "hse06_gap_eV": 0.69, "r2scan_rvv10_gap_without_spin_orbit_coupling_eV": 0.3, "spin_orbit_coupling_included": true, "bare_ionisation_energy_eV": 4.78, "bare_electron_affinity_eV": 4.09}, "film": {"formula": "Ti", "space_group": "P6_3/mmc", "lattice_lengths_A": [2.93, 2.93, 4.638], "face": "(0001)", "cells_in_the_ending": 1, "outer_planes_before_relaxing": "Ti, Ti at 2.3 Å", "note": "The lattice lengths are the unstrained crystal's, and the bare levels the strained film's.", "bare_work_function_eV": 4.66}, "fit": "15 cells of Ti(0001) on 3 of Cu₂HgSiTe₄(001), with [11-20] along [110], in 112.4 Å² and 171 atoms; the film is strained by +2.4% and −1.5% in the plane and −0.5% along its normal", "values": {"electron_barrier_eV": 0.38, "hole_barrier_eV": 0.31, "work_of_separation_J_per_m2": 2.7, "shortest_distance_across_A": 2.44, "interface_dipole_eV": 0.19}, "standard_errors": {}, "definitions": {"electron_barrier_eV": "The substrate's conduction edge less the Fermi level.", "hole_barrier_eV": "The Fermi level less the substrate's valence edge.", "work_of_separation_J_per_m2": "The energy to part the interface into two relaxed slabs, with the film still strained.", "shortest_distance_across_A": "The shortest distance between an atom of the substrate and one of the film.", "interface_dipole_eV": "How far joining raises the film's levels against the substrate's, from where a common vacuum level puts them."}, "search": ["the learned potential PET-MAD, with D3's dispersion, relaxed 32 placings, and has a work of separation of 2.84 J/m² for this one", "Cu₂HgSiTe₄ ends, before relaxing and in one cell of its face, in Cu, Te₂ at 1.4 Å, HgSi at 2.9 Å (the cut goes through a plane of Cu₂, and leaves it partly filled, with Cu)", "Ti ends, before relaxing and in one cell of its face, in Ti, Ti at 2.3 Å"], "other_endings": [], "bonding": "shortest distance across 2.44 Å (Ti–Si, the film's atom first); contacts within 1.17 times their covalent radii and 0.7 Å of both atoms' shortest: Ti–Si 3.6 per nm² at 2.44–2.94 Å, Ti–Cu 8.9 per nm² at 2.54–3.17 Å, Ti–Te 19.6 per nm² at 2.64–3.31 Å", "structure": {"cell_A": [[6.121, 6.121, 0.0], [-12.243, 6.121, 0.0], [0.0, 0.0, 46.08]], "symbols": "Cu Te Te Hg Si Te Te Cu Cu Te Te Hg Si Te Te Cu Cu Te Te Hg Si Te Te Cu Cu Te Te Hg Si Te Te Cu Cu Te Te Hg Si Te Te Cu Cu Te Te Hg Si Te Te Cu Cu Te Te Hg Si Te Te Cu Cu Te Te Hg Si Te Te Cu Cu Te Te Hg Si Te Te Cu Cu Te Te Hg Si Te Te Cu Cu Te Te Hg Si Te Te Cu Cu Te Te Hg Si Te Te Cu Ti Ti Ti Ti Ti Ti Ti Ti Ti Ti Ti Ti Ti Ti Ti Ti Ti Ti Ti Ti Ti Ti Ti Ti Ti Ti Ti Ti Ti Ti Ti Ti Ti Ti Ti Ti Ti Ti Ti Ti Ti Ti Ti Ti Ti Ti Ti Ti Ti Ti Ti Ti Ti Ti Ti Ti Ti Ti Ti Ti Ti Ti Ti Ti Ti Ti Ti Ti Ti Ti Ti Ti Ti Ti Ti", "substrate_atoms": 96, "positions_from_the_learned_potential_A": [[-3.06, 6.17, 6.94], [-4.93, 10.75, 6.97], [-1.15, 7.65, 6.97], [-3.07, 9.17, 8.46], [-6.12, 6.12, 8.63], [-7.56, 4.71, 10.18], [-4.7, 7.53, 10.19], [-0.0, 9.18, 11.54], [-9.18, 6.12, 11.54], [-1.66, 7.78, 12.89], [-4.46, 10.58, 12.89], [-6.12, 6.12, 14.48], [-3.06, 9.18, 14.48], [-4.46, 7.78, 16.08], [-7.78, 4.46, 16.08], [-3.06, 6.12, 17.43], [-6.12, 9.18, 17.43], [-4.72, 10.84, 18.78], [-1.4, 7.52, 18.78], [-3.06, 9.18, 20.38], [-6.12, 6.12, 20.38], [-7.52, 4.72, 21.98], [-4.72, 7.52, 21.98], [-0.0, 9.18, 23.33], [-9.18, 6.12, 23.33], [-1.93, 8.04, 24.57], [-4.07, 10.33, 24.89], [-6.3, 5.98, 25.46], [-5.71, 10.35, 28.24], [-6.34, 7.79, 28.0], [-10.2, 7.09, 27.66], [-7.99, 10.29, 27.9], [-9.18, 6.17, 6.94], [1.2, 4.62, 6.97], [-7.27, 7.65, 6.97], [-9.19, 9.17, 8.46], [-6.12, 12.24, 8.63], [4.69, 4.71, 10.18], [-10.82, 7.53, 10.19], [-6.12, 9.18, 11.54], [3.06, 6.12, 11.54], [-7.78, 7.78, 12.89], [1.66, 4.46, 12.89], [0.0, 0.0, 14.48], [3.06, 3.06, 14.48], [1.66, 1.66, 16.08], [-7.78, 10.58, 16.08], [-9.18, 6.12, 17.43], [0.0, 3.06, 17.43], [1.4, 4.72, 18.78], [-7.52, 7.52, 18.78], [3.06, 3.06, 20.38], [0.0, 0.0, 20.38], [4.72, 4.72, 21.98], [-10.84, 7.52, 21.98], [-6.12, 9.18, 23.33], [3.06, 6.12, 23.33], [-7.96, 7.94, 24.53], [1.55, 4.54, 24.75], [-6.6, 11.46, 25.87], [3.0, 3.17, 26.32], [-0.27, 3.38, 27.91], [2.94, 6.45, 28.19], [-2.93, 4.1, 28.14], [3.06, 6.17, 6.94], [-4.93, 4.62, 6.97], [-1.15, 1.53, 6.97], [-3.07, 3.05, 8.46], [-0.0, 6.12, 8.63], [-1.43, 4.71, 10.18], [1.43, 7.53, 10.19], [-0.0, 3.06, 11.54], [-3.06, 6.12, 11.54], [-1.66, 1.66, 12.89], [-4.46, 4.46, 12.89], [0.0, 6.12, 14.48], [-3.06, 3.06, 14.48], [1.66, 7.78, 16.08], [-1.66, 4.46, 16.08], [3.06, 6.12, 17.43], [-0.0, 9.18, 17.43], [-4.72, 4.72, 18.78], [-1.4, 1.4, 18.78], [-3.06, 3.06, 20.38], [0.0, 6.12, 20.38], [-1.4, 4.72, 21.98], [1.4, 7.52, 21.98], [-0.0, 3.06, 23.33], [-3.06, 6.12, 23.33], [-1.69, 1.63, 24.77], [-4.31, 4.38, 24.58], [0.51, 7.5, 25.82], [-3.49, 2.64, 26.44], [-6.77, 4.06, 28.02], [-2.52, 6.67, 27.99], [-3.41, 10.6, 27.79], [-6.81, 9.22, 39.14], [-6.45, 10.9, 36.98], [-6.78, 9.19, 34.63], [-6.36, 10.99, 32.44], [-6.79, 9.29, 30.37], [4.61, 5.95, 39.14], [-1.14, 1.52, 36.98], [4.65, 5.93, 34.63], [-1.14, 1.45, 32.27], [4.86, 5.77, 30.03], [-8.86, 7.18, 39.14], [-8.49, 8.86, 36.98], [-8.82, 7.15, 34.63], [-8.68, 8.91, 32.24], [-8.64, 7.23, 29.87], [2.57, 3.91, 39.14], [2.94, 5.6, 36.98], [2.61, 3.89, 34.63], [3.09, 5.48, 32.29], [2.42, 4.0, 29.82], [1.76, 6.77, 39.14], [-4.0, 2.33, 36.98], [1.79, 6.75, 34.63], [-3.92, 2.41, 32.34], [1.6, 6.73, 30.46], [-4.77, 11.26, 39.14], [-10.53, 6.82, 36.98], [-4.74, 11.24, 34.63], [-10.41, 6.83, 32.3], [-4.58, 11.32, 30.17], [0.53, 1.87, 39.14], [0.9, 3.56, 36.98], [0.57, 1.85, 34.63], [0.86, 3.77, 32.16], [0.63, 1.88, 30.05], [-0.29, 4.73, 39.14], [0.08, 6.41, 36.98], [-0.25, 4.71, 34.63], [-0.18, 6.39, 32.38], [-0.55, 5.02, 29.96], [-1.1, 7.59, 39.14], [-0.74, 9.27, 36.98], [-1.06, 7.56, 34.63], [-0.57, 9.19, 32.31], [-1.08, 7.86, 29.95], [-2.33, 2.69, 39.14], [-1.96, 4.37, 36.98], [-2.29, 2.67, 34.63], [-1.9, 4.2, 32.34], [-2.22, 2.48, 29.97], [-3.14, 5.55, 39.14], [-2.78, 7.23, 36.98], [-3.1, 5.52, 34.63], [-2.76, 7.42, 32.24], [-3.21, 5.53, 30.4], [-3.96, 8.4, 39.14], [-3.59, 10.09, 36.98], [-3.92, 8.38, 34.63], [-3.71, 10.01, 32.37], [-4.05, 8.5, 29.72], [-5.18, 3.51, 39.14], [-4.82, 5.19, 36.98], [-5.14, 3.48, 34.63], [-4.97, 5.12, 32.42], [-4.89, 3.41, 29.95], [-6.0, 6.36, 39.14], [-5.63, 8.04, 36.98], [-5.96, 6.34, 34.63], [-5.52, 7.88, 32.27], [-5.87, 6.11, 30.06], [-8.04, 4.32, 39.14], [-7.67, 6.0, 36.98], [-8.0, 4.3, 34.63], [-7.69, 6.18, 32.29], [-8.1, 4.31, 30.35]], "relaxed_positions_A": [[-3.06, 6.17, 6.94], [-4.93, 10.75, 6.97], [-1.15, 7.65, 6.97], [-3.07, 9.17, 8.46], [-6.12, 6.12, 8.63], [-7.56, 4.71, 10.18], [-4.7, 7.53, 10.19], [0.0, 9.18, 11.54], [-9.18, 6.12, 11.54], [-1.66, 7.78, 12.89], [-4.46, 10.58, 12.89], [-6.12, 6.12, 14.48], [-3.06, 9.18, 14.48], [-4.46, 7.78, 16.08], [-7.78, 4.46, 16.08], [-3.06, 6.12, 17.43], [-6.12, 9.18, 17.43], [-4.72, 10.84, 18.78], [-1.4, 7.52, 18.78], [-3.06, 9.18, 20.38], [-6.12, 6.12, 20.38], [-7.52, 4.72, 21.98], [-4.72, 7.52, 21.98], [0.0, 9.18, 23.33], [-9.18, 6.12, 23.33], [-1.91, 8.04, 24.56], [-4.05, 10.32, 24.92], [-6.3, 5.98, 25.45], [-5.68, 10.41, 28.28], [-6.28, 7.8, 28.02], [-10.2, 7.13, 27.78], [-7.98, 10.22, 27.99], [-9.18, 6.17, 6.94], [1.2, 4.62, 6.97], [-7.27, 7.65, 6.97], [-9.19, 9.17, 8.46], [-6.12, 12.24, 8.63], [4.69, 4.71, 10.18], [-10.82, 7.53, 10.19], [-6.12, 9.18, 11.54], [3.06, 6.12, 11.54], [-7.78, 7.78, 12.89], [1.66, 4.46, 12.89], [0.0, 0.0, 14.48], [3.06, 3.06, 14.48], [1.66, 1.66, 16.08], [-7.78, 10.58, 16.08], [-9.18, 6.12, 17.43], [0.0, 3.06, 17.43], [1.4, 4.72, 18.78], [-7.52, 7.52, 18.78], [3.06, 3.06, 20.38], [0.0, 0.0, 20.38], [4.72, 4.72, 21.98], [-10.84, 7.52, 21.98], [-6.12, 9.18, 23.33], [3.06, 6.12, 23.33], [-7.96, 7.94, 24.52], [1.53, 4.54, 24.74], [-6.64, 11.54, 25.99], [3.05, 3.23, 26.29], [-0.39, 3.3, 27.98], [2.91, 6.4, 28.26], [-2.97, 4.06, 28.23], [3.06, 6.17, 6.94], [-4.93, 4.62, 6.97], [-1.15, 1.53, 6.97], [-3.07, 3.05, 8.46], [-0.0, 6.12, 8.63], [-1.43, 4.71, 10.18], [1.43, 7.53, 10.19], [0.0, 3.06, 11.54], [-3.06, 6.12, 11.54], [-1.66, 1.66, 12.89], [-4.46, 4.46, 12.89], [0.0, 6.12, 14.48], [-3.06, 3.06, 14.48], [1.66, 7.78, 16.08], [-1.66, 4.46, 16.08], [3.06, 6.12, 17.43], [0.0, 9.18, 17.43], [-4.72, 4.72, 18.78], [-1.4, 1.4, 18.78], [-3.06, 3.06, 20.38], [0.0, 6.12, 20.38], [-1.4, 4.72, 21.98], [1.4, 7.52, 21.98], [0.0, 3.06, 23.33], [-3.06, 6.12, 23.33], [-1.7, 1.64, 24.75], [-4.32, 4.37, 24.55], [0.55, 7.45, 25.9], [-3.49, 2.71, 26.41], [-6.76, 4.08, 28.05], [-2.54, 6.66, 28.02], [-3.36, 10.58, 27.88], [-6.81, 9.24, 39.21], [-6.44, 10.93, 37.05], [-6.77, 9.22, 34.7], [-6.32, 10.96, 32.49], [-6.74, 9.29, 30.4], [4.62, 5.98, 39.21], [-1.14, 1.54, 37.05], [4.66, 5.95, 34.7], [-1.07, 1.45, 32.35], [4.83, 5.78, 30.13], [-8.85, 7.2, 39.21], [-8.48, 8.88, 37.05], [-8.81, 7.18, 34.7], [-8.58, 8.92, 32.35], [-8.62, 7.22, 29.98], [2.58, 3.94, 39.21], [2.94, 5.62, 37.05], [2.62, 3.91, 34.7], [3.1, 5.55, 32.38], [2.51, 4.03, 30.02], [1.76, 6.79, 39.21], [-3.99, 2.36, 37.05], [1.8, 6.77, 34.7], [-3.93, 2.39, 32.43], [1.56, 6.74, 30.5], [-4.77, 11.28, 39.21], [-10.52, 6.84, 37.05], [-4.73, 11.26, 34.7], [-10.39, 6.87, 32.39], [-4.57, 11.4, 30.22], [0.54, 1.9, 39.21], [0.9, 3.58, 37.05], [0.58, 1.87, 34.7], [0.9, 3.74, 32.27], [0.67, 1.9, 30.13], [-0.28, 4.75, 39.21], [0.09, 6.44, 37.05], [-0.24, 4.73, 34.7], [-0.14, 6.4, 32.45], [-0.54, 4.98, 30.05], [-1.09, 7.61, 39.21], [-0.73, 9.29, 37.05], [-1.06, 7.59, 34.7], [-0.58, 9.22, 32.39], [-1.16, 7.85, 30.04], [-2.32, 2.71, 39.21], [-1.95, 4.4, 37.05], [-2.28, 2.69, 34.7], [-1.88, 4.21, 32.42], [-2.27, 2.48, 30.09], [-3.13, 5.57, 39.21], [-2.77, 7.25, 37.05], [-3.1, 5.55, 34.7], [-2.77, 7.38, 32.34], [-3.15, 5.49, 30.44], [-3.95, 8.43, 39.21], [-3.58, 10.11, 37.05], [-3.91, 8.4, 34.7], [-3.66, 10.01, 32.43], [-4.04, 8.58, 29.84], [-5.18, 3.53, 39.21], [-4.81, 5.21, 37.05], [-5.14, 3.51, 34.7], [-4.92, 5.12, 32.47], [-4.96, 3.41, 30.06], [-5.99, 6.39, 39.21], [-5.63, 8.07, 37.05], [-5.95, 6.36, 34.7], [-5.5, 7.91, 32.35], [-5.85, 6.18, 30.14], [-8.03, 4.35, 39.21], [-7.67, 6.03, 37.05], [-7.99, 4.32, 34.7], [-7.65, 6.17, 32.38], [-8.08, 4.36, 30.38]], "largest_force_eV_per_A": 0.036}, "notes_on_the_results": {"known_limit": "Against measurements of liquid metals on crystals with a gap, this method's works of separation did worse than predicting no change. They are those of ideal, clean faces, and can be many times the measured ones, above all on diamond, SiC and nitrides. Our DFT code often warns that a k-mesh, which is shifted off Γ, lacks the crystal's symmetry. For 107 bulk crystals with that warning, the HSE06 gaps were within 0.1 eV of VASP's. Its effect on the slabs is untested. ", "warnings": ["Cu₂HgSiTe₄'s bare levels, and so the dipole, are those of its partly filled plane, and may be far from a real surface's. So may the line-up, where the crystals hardly bond.", "The joined cell has rearranged, moving an atom of Cu in Cu₂HgSiTe₄ by 3.9 Å, and another search could end elsewhere.", "The crystals have begun to react or mix, and the values include that. These atoms have lost at least half of their shortest bonds to their own crystal, and are bonded to the other: 1 Si of Cu₂HgSiTe₄ (from Te to Ti), 1 Te of Cu₂HgSiTe₄ (from Si to Ti) and 1 Te of Cu₂HgSiTe₄ (from Hg to Ti).", "Alone, the slab of Cu₂HgSiTe₄ has rearranged, moving an atom of Cu by 1.3 Å. Its bare levels are that slab's, and the work is measured against it."]}, "run_times": ["structure search with the learned potential PET-MAD and D3 (171 atoms): 440 s on 16 vCPUs (AMD EPYC).", "r²SCAN+rVV10 potentials and edges of a bulk crystal in our DFT code (8 atoms): 10 s on 16 vCPUs (AMD EPYC).", "HSE06 band edges of a bulk crystal in our DFT code (8 atoms): 24 s on 16 vCPUs (AMD EPYC).", "r²SCAN+rVV10 relaxation of a slab in our DFT code, 3 runs (75 to 171 atoms): 90 to 1,769 s each on 16 vCPUs (AMD EPYC).", "r²SCAN+rVV10 single point of a slab in our DFT code (171 atoms): 451 s on 60 vCPUs (Intel Xeon).", "r²SCAN+rVV10 single point of a slab in our DFT code, 2 runs (75 to 96 atoms): 210 to 268 s each on 16 vCPUs (AMD EPYC, Intel Xeon)."]}